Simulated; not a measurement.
{"series": "Ordered monolayers: R = phenyl; bare Co(0001); 3.81 molecules per nm²", "what_changes": "the head", "about": "These values are gathered from the members' own records, and the series may have further members that aren't given here. A pair of members is compared in the methods that have both. The methods disagree on it if two put it in opposite orders, each by more than any stated margin, and it's otherwise too close to tell if one is within that margin. Signs are counted likewise. A percentage is null where the mean size is within the margin. Agreement between methods doesn't show that they're right.", "quantities": [{"quantity": "the energy of the equation, per molecule, in eV", "methods_and_checks": ["Plane-wave PAW DFT in VASP 6.6.1, at 0 K with no vibrations. rev-vdW-DF2 relaxed the structures, and r²SCAN+rVV10, optB88-vdW and BEEF-vdW are single points on those. These calculations missed our marks against measured monolayers, as their changes of work function are off by 69 to 87%, mostly too negative, and their energies are unchecked. A second, harder search of 55 random layers found a packing over 0.1 eV lower for 3 of them, by up to 0.3 eV (16%). It moved their changes of work function, which depend strongly on the packing, by about 0.14 eV (12%) on average, and by up to 1.6 eV."], "members": [{"member": "R–COOH → RCOO* + ½ H₂", "note": "This layer is overcrowded: in rev-vdW-DF2 that of 3.17 per nm², at -1.72 eV a molecule, is lower even per area. A ring has leant over, and binds the metal through its own carbons, so its values are unlike an upright layer's, which in BEEF-vdW is often the lower.", "rev-vdW-DF2": -1.39, "r²SCAN+rVV10": -1.31, "BEEF-vdW": -0.36}, {"member": "R–C≡CH → RCC* + ½ H₂", "rev-vdW-DF2": -2.43, "r²SCAN+rVV10": -2.38, "optB88-vdW": -2.35, "BEEF-vdW": -1.6}, {"member": "R–NH₂ → RNH₂*", "note": "Not every molecule has a bond to the face, going by distances. A ring has leant over, and binds the metal through its own carbons, so its values are unlike an upright layer's, which in BEEF-vdW is often the lower.", "rev-vdW-DF2": -1.25, "r²SCAN+rVV10": -1.09, "optB88-vdW": -1.2, "BEEF-vdW": -0.35}, {"member": "R–OH → RO* + ½ H₂", "note": "A ring has leant over, and binds the metal through its own carbons, so its values are unlike an upright layer's, which in BEEF-vdW is often the lower.", "rev-vdW-DF2": -1.34, "r²SCAN+rVV10": -1.31, "optB88-vdW": -1.33, "BEEF-vdW": -0.45}, {"member": "R–PO(OH)₂ → RPO₃* + H₂", "rev-vdW-DF2": -1.6, "r²SCAN+rVV10": -1.74, "optB88-vdW": -1.84, "BEEF-vdW": -1.09}, {"member": "R–PO(OH)₂ → RPO₃H* + ½ H₂", "note": "Not every molecule has a bond to the face, going by distances. A ring has leant over, and binds the metal through its own carbons, so its values are unlike an upright layer's, which in BEEF-vdW is often the lower. A proton has passed between the cell's heads, which hold 0 and 2 acidic H, so the equation gives only their average form.", "rev-vdW-DF2": -2.13, "r²SCAN+rVV10": -2.15, "optB88-vdW": -2.2, "BEEF-vdW": -1.18}, {"member": "R–SH → RS* + ½ H₂", "note": "A ring has leant over, and binds the metal through its own carbons, so its values are unlike an upright layer's, which in BEEF-vdW is often the lower.", "rev-vdW-DF2": -2.14, "r²SCAN+rVV10": -2.0, "optB88-vdW": -1.99, "BEEF-vdW": -1.08}, {"member": "R–SO₃H → RSO₃* + ½ H₂", "note": "This layer is overcrowded: in rev-vdW-DF2 that of 3.17 per nm², at -2.14 eV a molecule, is lower even per area.", "rev-vdW-DF2": -1.63, "r²SCAN+rVV10": -1.83, "optB88-vdW": -1.85, "BEEF-vdW": -1.18}]}, {"quantity": "the change of work function, in eV", "methods_and_checks": ["Plane-wave PAW DFT in VASP 6.6.1, at 0 K with no vibrations. rev-vdW-DF2 relaxed the structures, and r²SCAN+rVV10, optB88-vdW and BEEF-vdW are single points on those. These calculations missed our marks against measured monolayers, as their changes of work function are off by 69 to 87%, mostly too negative, and their energies are unchecked. A second, harder search of 55 random layers found a packing over 0.1 eV lower for 3 of them, by up to 0.3 eV (16%). It moved their changes of work function, which depend strongly on the packing, by about 0.14 eV (12%) on average, and by up to 1.6 eV."], "members": [{"member": "R–COOH → RCOO* + ½ H₂", "note": "This layer is overcrowded: in rev-vdW-DF2 that of 3.17 per nm², at -1.72 eV a molecule, is lower even per area. A ring has leant over, and binds the metal through its own carbons, so its values are unlike an upright layer's, which in BEEF-vdW is often the lower.", "rev-vdW-DF2": -0.98, "r²SCAN+rVV10": -1.03, "BEEF-vdW": -0.79}, {"member": "R–C≡CH → RCC* + ½ H₂", "rev-vdW-DF2": -1.15, "r²SCAN+rVV10": -1.21, "optB88-vdW": -1.13, "BEEF-vdW": -0.96}, {"member": "R–NH₂ → RNH₂*", "note": "Not every molecule has a bond to the face, going by distances. A ring has leant over, and binds the metal through its own carbons, so its values are unlike an upright layer's, which in BEEF-vdW is often the lower.", "rev-vdW-DF2": -2.16, "r²SCAN+rVV10": -2.29, "optB88-vdW": -2.15, "BEEF-vdW": -2.01}, {"member": "R–OH → RO* + ½ H₂", "note": "A ring has leant over, and binds the metal through its own carbons, so its values are unlike an upright layer's, which in BEEF-vdW is often the lower.", "rev-vdW-DF2": -1.37, "r²SCAN+rVV10": -1.41, "optB88-vdW": -1.33, "BEEF-vdW": -1.16}, {"member": "R–PO(OH)₂ → RPO₃* + H₂", "rev-vdW-DF2": -1.35, "r²SCAN+rVV10": -1.41, "optB88-vdW": -1.29, "BEEF-vdW": -1.11}, {"member": "R–PO(OH)₂ → RPO₃H* + ½ H₂", "note": "Not every molecule has a bond to the face, going by distances. A ring has leant over, and binds the metal through its own carbons, so its values are unlike an upright layer's, which in BEEF-vdW is often the lower. A proton has passed between the cell's heads, which hold 0 and 2 acidic H, so the equation gives only their average form.", "rev-vdW-DF2": 0.59, "r²SCAN+rVV10": 0.54, "optB88-vdW": 0.62, "BEEF-vdW": 0.77}, {"member": "R–SH → RS* + ½ H₂", "note": "A ring has leant over, and binds the metal through its own carbons, so its values are unlike an upright layer's, which in BEEF-vdW is often the lower.", "rev-vdW-DF2": -1.67, "r²SCAN+rVV10": -1.74, "optB88-vdW": -1.63, "BEEF-vdW": -1.47}, {"member": "R–SO₃H → RSO₃* + ½ H₂", "note": "This layer is overcrowded: in rev-vdW-DF2 that of 3.17 per nm², at -2.14 eV a molecule, is lower even per area.", "rev-vdW-DF2": -2.61, "r²SCAN+rVV10": -2.69, "optB88-vdW": -2.59, "BEEF-vdW": -2.41}]}]}